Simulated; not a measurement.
{"series": "The size of Si on a site of Hf in crystals with a gap, at the charge -1", "what_changes": "the host", "about": "These values are gathered from the members' own records, and the series may have further members that aren't given here. A pair of members is compared in the methods that have both. The methods disagree on it if two put it in opposite orders, each by more than any stated margin, and it's otherwise too close to tell if one is within that margin. Signs are counted likewise. A percentage is null where the mean size is within the margin. Agreement between methods doesn't show that they're right.", "quantities": [{"quantity": "the relaxation volume with the Fermi level tied to the valence band's edge, in Å³", "methods_and_checks": ["Plane-wave PAW DFT, from supercells' stresses, with each method on its own lattice. Against measurements, and as a share of their mean size, HSE06 missed the volumes of 12 dopants in Si, Ge, GaAs and diamond by 20% on average, the pressure shifts of 16 levels in Si, Ge, GaAs and InP by 19%, and the traceless dipoles of 6 defects in Si and diamond by 26%, with every clear sign right. Most of those levels' shifts are largely the band's own. No other host was checked, and so no oxide or nitride."], "members": [{"member": "monoclinic HfO2", "HSE06": 3.9, "DD-r²SCAN": 5.8, "r²SCAN": 5.2}, {"member": "polar Hf0.5Zr0.5O2 with its cations ordered", "HSE06": 3.2, "DD-r²SCAN": 3.4, "r²SCAN": 3.2}, {"member": "polar orthorhombic HfO2", "HSE06": 3.2, "DD-r²SCAN": 3.3, "r²SCAN": 3.1}, {"member": "zircon-type HfSiO4", "HSE06": 2.7, "DD-r²SCAN": 2.5, "r²SCAN": 2.4}], "agreement": {"margin": 0.7, "all methods": {"on_each_member's_sign": {"agree": 4, "disagree": 0}, "on_each_pair's_order": {"agree": 1, "disagree": 0, "too_close_to_tell": 5}}, "DD-r²SCAN against HSE06": {"on_each_member's_sign": {"agree": 4, "disagree": 0}, "on_each_pair's_order": {"agree": 1, "disagree": 0, "too_close_to_tell": 5}, "mean_difference": 0.5, "mean_absolute_difference_as_percent_of_the_mean_size": 18.5, "mean_absolute_difference_in_changes_between_members_as_percent_of_their_mean_size": null}, "r²SCAN against HSE06": {"on_each_member's_sign": {"agree": 4, "disagree": 0}, "on_each_pair's_order": {"agree": 1, "disagree": 0, "too_close_to_tell": 5}, "mean_difference": 0.225, "mean_absolute_difference_as_percent_of_the_mean_size": 13.1, "mean_absolute_difference_in_changes_between_members_as_percent_of_their_mean_size": null}}}]}